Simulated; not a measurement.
{"series": "Wet etching by H₃O⁺ (hydrolysis), with 6 further water molecules: SiF₃ bound to N", "what_changes": "the group that leaves", "about": "These values are gathered from the members' own records, and the series may have further members that aren't given here. A pair of members is compared in the methods that have both. The methods disagree on it if two put it in opposite orders, each by more than any stated margin, and it's otherwise too close to tell if one is within that margin. Signs are counted likewise. A percentage is null where the mean size is within the margin. Agreement between methods doesn't show that they're right.", "quantities": [{"quantity": "the free-energy barrier at 25 °C, in kJ/mol, as the largest rise from the separate reactants, their complex or an intermediate", "methods_and_checks": ["Each cluster is a free molecule, whose name gives the bond that breaks after a dash, or as atoms 1 and 2 of its SMILES, and one step's rate isn't a film's etch rate. The functionals' values are def2-TZVPD single points by PySCF 2.15.1, in SMD water unless another continuum is named, on B3LYP-D4's structures, which a learned potential proposed, and with B3LYP-D4's vibrations. Any CCSD(T) is Psi4 1.11's DLPNO, with MP2's correction to the basis limit and ωB97M-V's solvation. The separate reactants are the cluster alone, and the etchant with its waters, each at 1 mol/L but for water, which is pure. Every method's barrier is along the path whose top is the lowest found by ωB97M-V, though it may start from a minimum beside that path, and every method's highest free energy is on that same path, which needn't be the lowest by the other methods. These calculations missed their check against measurements. ωB97M-V's barriers are 13 kJ/mol (17%) off on average for molecules in water, and order 49 of 53 clearly different pairs rightly, but its differences are about as far off as the measured ones are large. Against films' etch rates it's 27 kJ/mol (30%) off for Si, Ge and their compounds, and 44 (54%) too low for metals' oxides. It orders only 24 of 35 clear pairs of films rightly, and wrongly makes nitride faster than silica in dilute HF, and Ge slower than Si in H₂O₂.", "Water's own path also runs in such a bath, so a barrier above water's doesn't mean that this etchant slows the step.", {"for": ["SiF₃–N(SiH₃)₂"], "about": "H₃O⁺ has to stay beside the bond, and one of its own few waters attacks, so its barrier is probably higher than in a bath. "}], "members": [{"member": "SiF₃–NHSiH₃", "note": "Associative.", "ωB97M-V": 40.2, "PBE0-D3(BJ)": 40.7, "r²SCAN-D4": 35.0, "LC-ωPBE-D3(BJ)": 45.1, "ωB97M-V in C-PCM": 49.8}, {"member": "SiF₃–N(SiH₃)₂", "note": "Associative.", "PBE0-D3(BJ)": 44.7, "r²SCAN-D4": 39.5, "LC-ωPBE-D3(BJ)": 46.7, "ωB97M-V in C-PCM": 55.9}]}, {"quantity": "the path's highest free energy above the separate reactants at 25 °C, in kJ/mol", "methods_and_checks": ["Each cluster is a free molecule, whose name gives the bond that breaks after a dash, or as atoms 1 and 2 of its SMILES, and one step's rate isn't a film's etch rate. The functionals' values are def2-TZVPD single points by PySCF 2.15.1, in SMD water unless another continuum is named, on B3LYP-D4's structures, which a learned potential proposed, and with B3LYP-D4's vibrations. Any CCSD(T) is Psi4 1.11's DLPNO, with MP2's correction to the basis limit and ωB97M-V's solvation. The separate reactants are the cluster alone, and the etchant with its waters, each at 1 mol/L but for water, which is pure. Every method's barrier is along the path whose top is the lowest found by ωB97M-V, though it may start from a minimum beside that path, and every method's highest free energy is on that same path, which needn't be the lowest by the other methods. These calculations missed their check against measurements. ωB97M-V's barriers are 13 kJ/mol (17%) off on average for molecules in water, and order 49 of 53 clearly different pairs rightly, but its differences are about as far off as the measured ones are large. Against films' etch rates it's 27 kJ/mol (30%) off for Si, Ge and their compounds, and 44 (54%) too low for metals' oxides. It orders only 24 of 35 clear pairs of films rightly, and wrongly makes nitride faster than silica in dilute HF, and Ge slower than Si in H₂O₂.", "Water's own path also runs in such a bath, so a barrier above water's doesn't mean that this etchant slows the step.", {"for": ["SiF₃–N(SiH₃)₂"], "about": "H₃O⁺ has to stay beside the bond, and one of its own few waters attacks, so its barrier is probably higher than in a bath. "}], "members": [{"member": "SiF₃–NHSiH₃", "ωB97M-V": 40.2, "PBE0-D3(BJ)": 40.7, "r²SCAN-D4": 35.0, "LC-ωPBE-D3(BJ)": 45.1, "ωB97M-V in C-PCM": 49.8}, {"member": "SiF₃–N(SiH₃)₂", "PBE0-D3(BJ)": 44.7, "r²SCAN-D4": 39.5, "LC-ωPBE-D3(BJ)": 46.7, "ωB97M-V in C-PCM": 55.9}]}]}